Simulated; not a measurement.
{"material": "P4₂/mnm RuO₂(100) on F-43m AlSb(110)", "family": "metals on semiconductors and insulators", "design": {"substrate": "AlSb", "film": "RuO2", "fit": 1}, "method": "One abrupt interface between two stoichiometric slabs in vacuum, at 0 K, with the film strained to the substrate. Indices are on the axes of each space group's standard setting. Each crystal was relaxed beforehand in r²SCAN+rVV10 in VASP. The learned potential PET-MAD ranked its faces and endings, and with D3 chose the arrangement, and but for magnetic metals and some other magnets set the film's thinning and inner displacements and each slab's far face, which DFT holds as they are. r²SCAN+rVV10 in our DFT code (PAW, 480 eV, dipole correction) relaxed up to 6 Å on each side of the interface, and the same atoms of each slab alone, for up to three pairs of endings. The values are those of the pair with the highest work of separation less the cost of its two cuts, which is the potential's less what the bare slabs gain in DFT. Band edges are those of the unstrained bulk crystals in HSE06, plus any spin–orbit shift from r²SCAN in VASP, lined up by the atoms' potentials in each slab's middle, and followed to the interface along any field there.", "check_against_measurements": {"summary": "The barriers were compared with published measurements on 249 pairs, whatever face was measured and with a pair's two barriers related by its measured gap, and were 0.45 eV off for electrons and 0.53 for holes (root mean square), with the largest misses on wide gaps. Their differences between two substrates under one metal beat predicting none, though for electrons only narrowly without the gaps of over 5 eV, but those between two metals on one substrate didn't: they were 0.44 eV off against 0.38, though 70% of those measured at 0.2 eV or more had the right sign. The works were compared with those of 62 pairs, mostly from liquid drops on ceramics or glass and then raised by 28% (the median by which the solid metals' calculated surface energies exceed their liquids' measured surface tensions), and were 0.76 J/m² too high on average, most of all on nitrides, SiC and diamond, and their differences were worse than predicting none (1.04 against 0.54 J/m²). The dipole is unchecked. Where two metals' barriers were calculated to differ by 0.65 eV or more, the measured difference was typically a third of that, so a ranking of metals is the calculation's, and may not hold in real contacts. The 25 electron barriers that were calculated at 0.6 eV or less, with 1.5 eV or more for holes, were 0.5 eV too low on average. About a fifth of the library was added after this comparison: most of its magnets, ordered alloys and semimetals, every crystal of over 24 atoms, and those with Pr, Nd or a noble gas. Eleven electron barriers with those metals, seven of them Cr's, were then 0.77 eV off, or 0.43 without Cr on BN, which was 2.2 eV too low. Three more were stopped unfinished.", "properties": {"electron barrier": {"bar": "missed, with an error in a change of substrate of 0.63 eV, against a bar of 0.40 and 1.31 for predicting no change", "least_change_taken_as_resolved": "0.65 eV"}, "hole barrier": {"bar": "missed, with an error in a change of substrate of 0.80 eV, against a bar of 0.40 and 1.71 for predicting no change", "least_change_taken_as_resolved": "0.8 eV"}}, "failed": {"a barrier's change between two metals on one substrate": "an error of 0.44 eV, against a bar of 0.40 and 0.38 for predicting no change", "work of separation": "an error in a change of 1.04 J/m², against a bar of 0.45 and 0.54 for predicting no change"}}, "known_limit": "Against measurements of liquid metals on crystals with a gap, this method's works of separation did worse than predicting no change. They are those of ideal, clean faces, and can be many times the measured ones, above all on diamond, SiC and nitrides. Our DFT code often warns that a k-mesh, which is shifted off Γ, lacks the crystal's symmetry. For 107 bulk crystals with that warning, the HSE06 gaps were within 0.1 eV of VASP's. Its effect on the slabs is untested.", "warnings": ["Nothing tests how far the two crystals would react in time, or whether this interface could be grown. Other faces, endings or oxygen contents can give very different values."], "caution": "Some of these results are doubtful; see the notes after them.", "substrate": {"formula": "AlSb", "space_group": "F-43m", "lattice_lengths_A": [6.165, 6.165, 6.165], "face": "(110)", "cells_in_the_ending": 1, "outer_planes_before_relaxing": "AlSb, AlSb at 2.2 Å", "on_the_relaxed_bare_face": "each element's outermost atom lies at a depth of 0.0 Å for Sb and 0.8 Å for Al", "hse06_gap_eV": 1.55, "r2scan_rvv10_gap_without_spin_orbit_coupling_eV": 1.45, "spin_orbit_coupling_included": true, "bare_ionisation_energy_eV": 5.07, "bare_electron_affinity_eV": 3.51}, "film": {"formula": "RuO2", "space_group": "P4_2/mnm", "lattice_lengths_A": [4.469, 4.469, 3.11], "face": "(100)", "cells_in_the_ending": 1, "outer_planes_before_relaxing": "O, Ru at 0.9 Å, O at 1.7 Å, O at 2.2 Å", "on_the_relaxed_bare_face": "each element's outermost atom lies at a depth of 0.0 Å for O and 1.0 Å for Ru", "note": "The lattice lengths are the unstrained crystal's, and the bare levels the strained film's.", "bare_work_function_eV": 5.8}, "fit": "2 cells of RuO₂(100) on 1 of AlSb(110), with [010] along [1-10], in 26.9 Å² and 58 atoms; the film is strained by −0.9% and −2.4% in the plane and +2.2% along its normal", "values": {"electron_barrier_eV": 0.97, "hole_barrier_eV": 0.58, "work_of_separation_J_per_m2": 1.81, "shortest_distance_across_A": 1.75, "interface_dipole_eV": 1.31}, "standard_errors": {}, "definitions": {"electron_barrier_eV": "The substrate's conduction edge less the Fermi level.", "hole_barrier_eV": "The Fermi level less the substrate's valence edge.", "work_of_separation_J_per_m2": "The energy to part the interface into two relaxed slabs, with the film still strained.", "shortest_distance_across_A": "The shortest distance between an atom of the substrate and one of the film.", "interface_dipole_eV": "How far joining raises the film's levels against the substrate's, from where a common vacuum level puts them."}, "search": ["the learned potential PET-MAD, with D3's dispersion, relaxed 32 placings, and has a work of separation of 1.72 J/m² for this one", "AlSb ends, before relaxing and in one cell of its face, in AlSb, AlSb at 2.2 Å", "RuO₂ ends, before relaxing and in one cell of its face, in O, Ru at 0.9 Å, O at 1.7 Å, O at 2.2 Å"], "other_endings": [], "bonding": "shortest distance across 1.75 Å (O–Al, the film's atom first); contacts within 1.17 times their covalent radii and 0.7 Å of both atoms' shortest: O–Al 7.4 per nm² at 1.75–1.81 Å, O–Sb 3.7 per nm² at 2.03 Å, Ru–Sb 3.7 per nm² at 2.62 Å", "structure": {"cell_A": [[4.359, 0.0, 0.0], [0.0, 6.165, 0.0], [0.0, 0.0, 50.4]], "symbols": "Al Sb Al Sb Al Sb Al Sb Al Sb Al Sb Al Sb Al Sb Al Sb Al Sb Al Sb O Ru O O Ru O O Ru O O Ru O O Ru O O Ru O O Ru O O Ru O O Ru O O Ru O O Ru O O Ru O", "substrate_atoms": 22, "positions_from_the_learned_potential_A": [[4.35, 0.49, 7.67], [2.18, 1.73, 6.86], [2.18, 3.06, 9.19], [0.0, 4.61, 9.33], [4.36, 0.02, 11.49], [2.18, 1.57, 11.44], [2.18, 3.08, 13.64], [0.0, 4.62, 13.64], [0.0, 0.0, 15.82], [2.18, 1.54, 15.82], [2.18, 3.08, 18.0], [0.0, 4.62, 18.0], [0.0, 0.0, 20.18], [2.18, 1.54, 20.18], [2.18, 3.08, 22.36], [0.0, 4.62, 22.36], [4.34, 0.02, 24.51], [2.16, 1.54, 24.55], [2.19, 3.08, 26.72], [4.34, 4.62, 26.65], [0.03, 5.69, 29.03], [1.93, 1.64, 29.0], [2.13, 5.67, 43.54], [2.72, 1.05, 42.62], [3.69, 5.67, 41.77], [1.49, 1.05, 41.19], [0.61, 5.68, 40.32], [4.1, 1.05, 39.44], [1.92, 5.67, 38.9], [2.78, 1.05, 38.03], [3.62, 5.68, 37.13], [1.44, 1.06, 36.64], [0.6, 5.68, 35.74], [4.11, 1.06, 34.87], [1.92, 5.67, 34.33], [2.8, 1.08, 33.46], [3.61, 5.67, 32.57], [1.47, 1.09, 32.06], [0.69, 5.67, 31.38], [3.7, 1.01, 29.83], [2.13, 2.59, 43.54], [2.72, 4.13, 42.62], [3.69, 2.59, 41.77], [1.49, 4.13, 41.19], [0.61, 2.59, 40.32], [4.1, 4.13, 39.44], [1.92, 2.59, 38.9], [2.78, 4.13, 38.03], [3.62, 2.6, 37.13], [1.44, 4.14, 36.64], [0.59, 2.6, 35.75], [4.1, 4.14, 34.86], [1.93, 2.6, 34.35], [2.79, 4.11, 33.44], [3.66, 2.59, 32.56], [1.54, 4.04, 31.91], [0.58, 2.54, 31.04], [4.26, 4.26, 30.06]], "relaxed_positions_A": [[4.35, 0.49, 7.67], [2.18, 1.73, 6.86], [2.18, 3.06, 9.19], [0.0, 4.61, 9.33], [4.36, 0.02, 11.49], [2.18, 1.57, 11.44], [2.18, 3.08, 13.64], [0.0, 4.62, 13.64], [0.0, 0.0, 15.82], [2.18, 1.54, 15.82], [2.18, 3.08, 18.0], [0.0, 4.62, 18.0], [0.0, 0.0, 20.18], [2.18, 1.54, 20.18], [2.18, 3.08, 22.36], [0.0, 4.62, 22.36], [4.31, -0.01, 24.52], [2.13, 1.51, 24.53], [2.09, 3.0, 26.73], [4.25, 4.55, 26.65], [0.04, 5.64, 29.02], [1.92, 1.62, 29.09], [2.18, 5.71, 43.58], [2.77, 1.09, 42.66], [3.74, 5.72, 41.81], [1.54, 1.1, 41.23], [0.66, 5.72, 40.37], [4.15, 1.1, 39.49], [1.97, 5.72, 38.94], [2.83, 1.09, 38.07], [3.67, 5.73, 37.17], [1.49, 1.1, 36.68], [0.64, 5.72, 35.79], [4.15, 1.1, 34.91], [1.96, 5.73, 34.37], [2.84, 1.12, 33.51], [3.66, 5.72, 32.63], [1.5, 1.13, 32.14], [0.71, 5.74, 31.38], [3.78, 1.04, 29.66], [2.18, 2.63, 43.58], [2.77, 4.17, 42.66], [3.74, 2.64, 41.81], [1.54, 4.18, 41.23], [0.66, 2.64, 40.37], [4.15, 4.18, 39.49], [1.97, 2.63, 38.94], [2.83, 4.18, 38.07], [3.67, 2.64, 37.17], [1.49, 4.18, 36.68], [0.64, 2.64, 35.8], [4.13, 4.18, 34.9], [1.97, 2.65, 34.39], [2.83, 4.17, 33.48], [3.68, 2.64, 32.6], [1.56, 4.11, 32.01], [0.64, 2.62, 31.14], [4.29, 4.28, 30.11]], "largest_force_eV_per_A": 0.037}, "notes_on_the_results": {"warnings": ["The crystals have begun to react or mix, and the values include that. These atoms have lost at least half of their shortest bonds to their own crystal, and are bonded to the other: 1 O of RuO₂ (from Ru to Al)."]}, "run_times": ["structure search with the learned potential PET-MAD and D3 (58 atoms): 130 s on 16 vCPUs (AMD EPYC).", "r²SCAN+rVV10 potentials and edges of a bulk crystal in our DFT code (2 atoms): 8 s on 16 vCPUs (AMD EPYC).", "HSE06 band edges of a bulk crystal in our DFT code (2 atoms): 15 s on 16 vCPUs (AMD EPYC).", "r²SCAN+rVV10 relaxation of a slab in our DFT code, 3 runs (22 to 58 atoms): 20 to 211 s each on 16 vCPUs (AMD EPYC, Intel Xeon).", "r²SCAN+rVV10 single point of a slab in our DFT code, 3 runs (22 to 58 atoms): 21 to 189 s each on 16 vCPUs (AMD EPYC, Intel Xeon)."]}